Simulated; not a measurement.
{"title": "Diffusion of P through ZrN, as an interstitial", "series": ["Light impurities in ZrN, between the sites", "P in conducting nitrides, between the sites"], "method": "Plane-wave PAW DFT in VASP 6.6.1, in a neutral periodic cell of the ideal crystal, of fixed size, with no spin–orbit coupling. The supercells have no spin, though PBEsol tested the guest's main structures for a moment. The learned potentials PET-OMat-S 1.0 and PET-MAD-S 1.6 proposed structures and shaped the optimiser's steps, and give none of the values. r²SCAN relaxed them with quicker settings: a coarse 2×2×2 k-mesh, a smearing of 0.2 eV, a cutoff of 400 eV, and softer PAW datasets, some with fewer semicore shells. Those also gave the guest's force constants, by central differences with the host held still. Its final energies are single points at 500 eV, with the recommended or harder datasets, on a 6×6×6 mesh in the coarse mesh's density (Harris's energy), extrapolated from a smearing of 0.1 eV to none. For those each structure was given any symmetry that it had within 0.1 Å, and stretched to those datasets' lattice, which was relaxed at 800 eV. r²SCAN+rVV10, PBEsol and RPBE gave single points at those structures on the coarse mesh, stretched to each one's own lattice (for r²SCAN+rVV10 only to first order, by the pressure), and take r²SCAN's correction for the mesh and its force constants. Each relaxed its own gases and elements.", "search": "Between them the potentials found 27 forms and tried 159 paths. r²SCAN's runs on those that could matter numbered 26 for single points, 1 for relaxations and 1 for searches for saddles. Each new saddle that converged was followed down to its ends. Twenty random cases were searched again, harder and from another seed but with the same potentials. They gave no path that was over 0.02 eV (1%) lower. The guest may push out a host atom that stays near, but the crystal has no other defect. In a real film, grain boundaries are often much faster than the lattice.", "definitions": "A migration barrier is the highest saddle of the lowest path found on which the guest can travel without end in those directions, over its lowest form. Directions are on the conventional cell's three axes. The diffusivity is a lone interstitial's, from harmonic transition-state theory for each hop found, summed over the crystal's network of them. It counts only the guest's own vibrations, and leaves out the host's, tunnelling, recrossing, expansion, melting and changes of phase. The theory fails where a barrier is under a few kT, and an error of 0.1 eV is 0.75 decades at 400 °C. The activation energy and D₀ are those of the tangent to ln D against 1/kT. The permeability is the interstitials' steady flux times a film's thickness, with 1 bar of each named gas on one side and no guest on the other. It assumes a dilute solution, surfaces in equilibrium with the gases, and that no compound of the guest forms, so under a reactive gas it's only a coefficient, to be scaled down to the guest's real activity. A relaxation volume is the defect's swelling of the crystal at a fixed shape: the rise in the cell's pressure times its volume, over the bulk modulus for an even scaling of the perfect crystal. A free crystal's can differ much where the crystal is anisotropic or its atoms shift under pressure, and a small one even in sign. The strain energy is roughly what the even swelling would release, and hasn't been taken off.", "known_errors": "We found no sound measurement for this sort of guest and host, so these values are unchecked. In tests, a still finer mesh moved barriers by up to 0.04 eV (3%) in eight cases, harder datasets at 600 eV by up to 0.01 eV (1%) in six, and a self-consistent density by as much in five. The fine mesh's own correction can be 0.2 eV (about 10%), so the path that the coarse one chose may not be quite the lowest. The cell's size wasn't tested. Relaxation volumes come from the coarse mesh, and were up to 12% off for five interstitials, and probably about 20% for copper's vacancy, though one doubtful test gave 50%. A hop that seemed to lie well under the highest had only one single point, which can miss its top.", "doubts": ["Some of these results are doubtful; see the notes after them."], "host": {"name": "ZrN", "structure": "rock salt", "space_group": "Fm-3m (225)", "r²SCAN lattice constants, Å": [4.586, 4.586, 4.586], "r²SCAN bulk modulus, under a uniform stretch with no relaxation, GPa": 263, "supercell": "128 sites, about 13 Å or more from their images", "formation energy, eV per atom": {"r²SCAN": -1.94, "r²SCAN+rVV10": -2.03, "PBEsol": -1.94, "RPBE": -1.55}, "r²SCAN mean Bader charges, e": {"Zr": 1.96, "N": -1.96}}, "traps": "In r²SCAN, the N vacancy binds this guest by 5.86 eV. In r²SCAN, the Zr vacancy binds this guest by 2.62 eV. With vacancies in equilibrium, r²SCAN has at most about 10^-17 of the guests as interstitials at 400 °C. So a measured diffusivity would be that much lower, unless the guest moves faster with vacancies, which wasn't calculated. Such traps lower the effective diffusivity, but not the steady permeation by interstitials.", "values": {"migration barrier in all three dimensions, eV": {"static": {"r²SCAN": 2.91, "r²SCAN+rVV10": 2.93, "PBEsol": 2.77, "RPBE": 2.66}, "with zero-point energies": {"r²SCAN": 2.88, "r²SCAN+rVV10": 2.91, "PBEsol": 2.74, "RPBE": 2.63}}, "agreement": "r²SCAN, r²SCAN+rVV10, PBEsol and RPBE put the lowest static barrier from 2.66 to 2.93 eV, a spread of 9% of r²SCAN's value.", "diffusivity": {"log₁₀ D, with D in m²/s": {"100 °C": {"r²SCAN": -45.6, "r²SCAN+rVV10": -46.0, "PBEsol": -43.8, "RPBE": -42.2}, "400 °C": {"r²SCAN": -28.2, "r²SCAN+rVV10": -28.4, "PBEsol": -27.1, "RPBE": -26.3}, "800 °C": {"r²SCAN": -20.1, "r²SCAN+rVV10": -20.2, "PBEsol": -19.4, "RPBE": -18.9}}, "activation energy at 400 °C, eV": {"r²SCAN": 2.91, "r²SCAN+rVV10": 2.93, "PBEsol": 2.77, "RPBE": 2.65}, "log₁₀ D₀ at 400 °C, with D₀ in m²/s": {"r²SCAN": -6.4, "r²SCAN+rVV10": -6.4, "PBEsol": -6.4, "RPBE": -6.4}}, "log₁₀ of the permeability, in atoms m⁻¹ s⁻¹": {"under P₂": {"100 °C": {"r²SCAN": -86.2, "r²SCAN+rVV10": -84.8, "PBEsol": -83.8, "RPBE": -84.3}, "400 °C": {"r²SCAN": -39.8, "r²SCAN+rVV10": -39.0, "PBEsol": -38.5, "RPBE": -38.7}, "800 °C": {"r²SCAN": -18.2, "r²SCAN+rVV10": -17.7, "PBEsol": -17.4, "RPBE": -17.5}}, "under PH₃ and H₂": {"100 °C": {"r²SCAN": -92.5, "r²SCAN+rVV10": -91.2, "PBEsol": -91.5, "RPBE": -88.4}, "400 °C": {"r²SCAN": -40.8, "r²SCAN+rVV10": -40.1, "PBEsol": -40.3, "RPBE": -38.6}, "800 °C": {"r²SCAN": -16.7, "r²SCAN+rVV10": -16.3, "PBEsol": -16.4, "RPBE": -15.4}}}}, "the lowest form, in r²SCAN": {"form": "The guest is on a site of N, 0.02 Å from its centre. An atom of N (1.7 Å from the guest) lies off the sites, or shares one.", "guest's nearest atoms' distances, Å": {"N": [1.7]}, "guest's Bader charge, e": -0.8, "guest's Bader volume, Å³": 15.5, "quanta of the guest's vibrations, meV": [55, 55, 68], "relaxation volume, Å³": 20.9, "strain energy of the fixed cell, eV": 0.23, "atoms around the guest (x y z from it, Å)": "N 0.98 -0.98 0.98; Zr -2.40 0.00 0.00; Zr 0.00 0.00 -2.40; Zr 0.00 2.40 0.00; Zr -0.05 -2.50 -0.05; Zr -0.05 0.05 2.50; Zr 2.50 0.05 -0.05; N -2.32 -0.02 -2.32; N -2.32 2.32 0.02; N 0.02 2.32 -2.32; N 0.01 2.31 2.35; N 0.01 -2.35 -2.31; N 2.35 2.31 0.01; N 2.35 -0.01 -2.31; N -2.31 -2.35 0.01; N -2.31 -0.01 2.35; N 2.47 0.13 2.47; N 2.47 -2.47 -0.13; N -0.13 -2.47 2.47"}, "the highest saddle for travel in all three dimensions, in r²SCAN": {"on a hop in which": "the guest moves 3.44 Å, an atom of N moves 1.82 Å and an atom of N moves 1.82 Å", "form": "The guest lies 1.62 Å from the nearest site, which is one of N.", "guest's nearest atoms' distances, Å": {"N": [1.88, 1.88], "Zr": [2.24, 2.24]}, "guest's Bader charge, e": -0.07, "guest's Bader volume, Å³": 12.1, "quanta of the guest's vibrations across the path, meV": [37, 86], "relaxation volume, Å³": 22.3, "strain energy of the fixed cell, eV": 0.26, "atoms around the guest (x y z from it, Å)": "N 0.00 -1.33 1.33; N 0.00 1.33 -1.33; Zr 0.00 -1.58 -1.58; Zr 0.00 1.58 1.58; Zr -2.25 -1.11 1.11; Zr 2.25 -1.11 1.11; Zr -2.25 1.11 -1.11; Zr 2.25 1.11 -1.11; N -2.33 -1.25 -1.25; N -2.33 1.25 1.25; N 2.33 1.25 1.25; N 2.33 -1.25 -1.25"}, "path": {"about": "These hops can be repeated without end, with any steps between forms that differ by under 0.35 Å, which are taken to have no barrier and aren't listed. Energies here are r²SCAN's with the quicker settings, which can be 0.1 eV or more off, over form A, which is the lowest. A form with no energy wasn't fully relaxed in DFT, and its shape may be a learned potential's.", "forms": {"A": {"energy, eV": 0.0, "form": "The guest is on a site of N, 0.02 Å from its centre. An atom of N (1.7 Å from the guest) lies off the sites, or shares one.", "guest's nearest atoms' distances, Å": {"N": [1.7]}}, "B": {"energy, eV": null, "form": "The guest is on a site of N, 0.1 Å from its centre. Site with no atom of its own within 0.7 Å: N (3.1 Å from the guest). An atom of N (1.7 Å from the guest) lies off the sites, or shares one. An atom of N (3.9 Å from the guest) lies off the sites, or shares one.", "guest's nearest atoms' distances, Å": {"N": [1.73]}}}, "hops": [{"from": "A", "to": "B", "top, eV": null, "note": "No saddle was shown to join these forms. The path is a learned potential's or a straight one, which DFT checked only by single points."}, {"from": "B", "to": "B", "in which": "the guest moves 3.44 Å, an atom of N moves 1.82 Å and an atom of N moves 1.82 Å", "top, eV": 2.88}, {"from": "B", "to": "A", "top, eV": null, "note": "No saddle was shown to join these forms. The path is a learned potential's or a straight one, which DFT checked only by single points."}]}, "notes_on_the_results": {"doubts": ["The fixed cell holds 0.26 eV of strain with the highest saddle, and in a larger one its energy would probably be lower by half of that or more."]}, "run_times": ["a perfect crystal, relaxed in r²SCAN in VASP, 3 runs (2 atoms): 53 to 218 s each on 32 vCPUs (AMD EPYC).", "a perfect crystal, relaxed in PBEsol in VASP, 2 runs (2 atoms): 59 to 96 s each on 32 vCPUs (AMD EPYC).", "a perfect crystal, relaxed in RPBE in VASP, 2 runs (2 atoms): 71 to 82 s each on 32 vCPUs (AMD EPYC).", "a perfect crystal, relaxed in r²SCAN+rVV10 in VASP, 2 runs (2 atoms): 97 to 293 s each on 32 vCPUs (AMD EPYC, Intel Xeon).", "a reference gas, relaxed in r²SCAN in VASP, with its vibrations, 4 runs (2 to 4 atoms): 186 to 377 s each on 16 vCPUs (AMD EPYC).", "a reference gas, relaxed in PBEsol in VASP, with its vibrations, 4 runs (2 to 4 atoms): 65 to 195 s each on 16 vCPUs (AMD EPYC, Intel Xeon).", "a reference gas, relaxed in RPBE in VASP, with its vibrations, 4 runs (2 to 4 atoms): 90 to 185 s each on 16 vCPUs (AMD EPYC).", "a reference gas, relaxed in r²SCAN+rVV10 in VASP, with its vibrations, 4 runs (2 to 4 atoms): 446 to 1,448 s each on 16 vCPUs (AMD EPYC).", "single points in r²SCAN and r²SCAN+rVV10 in VASP, with Bader charges by critic2, and r²SCAN's levels on the fine mesh, 3 runs (128 to 129 atoms): 5,369 to 7,091 s each on 32 vCPUs (AMD EPYC, Intel Xeon).", "a PBEsol single point in VASP, on the coarse mesh, 3 runs (128 to 129 atoms): 847 to 1,202 s each on 16 vCPUs (AMD EPYC).", "a RPBE single point in VASP, on the coarse mesh, 3 runs (128 to 129 atoms): 791 to 1,509 s each on 16 vCPUs (AMD EPYC, Intel Xeon).", "a search for forms and paths with the learned potential PET-OMat-S 1.0, which only proposes structures (129 atoms): 1,369 s on 8 vCPUs (AMD EPYC).", "a search for forms and paths with the learned potential PET-MAD-S 1.6, which only proposes structures (129 atoms): 3,398 s on 8 vCPUs (Intel Xeon).", "the choice of the next runs, with any further paths from the learned potential PET-OMat-S 1.0, 4 runs: 4 to 9 s each on 4 vCPUs (AMD EPYC).", "a r²SCAN single point in VASP, to screen a proposed structure, 26 runs (129 atoms): 806 to 2,038 s each on 16 vCPUs (AMD EPYC, Intel Xeon).", "a r²SCAN relaxation in VASP, with the guest's force constants (129 atoms): 2,257 s on 32 vCPUs (AMD EPYC).", "a r²SCAN search for a saddle in VASP, with the guest's force constants and a descent to its ends (129 atoms): 9,750 s on 32 vCPUs (AMD EPYC).", "PBEsol single points in VASP, with and without spin, 2 runs (129 atoms): 2,368 to 2,612 s each on 16 vCPUs (AMD EPYC)."]}